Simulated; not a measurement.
{"formula": "HfMnNi6", "space_group": "P4/mmm", "property": "magnetic ground state among collinear orders", "method": {"name": "r²SCAN", "program": "dft", "known_error": "On metals of V to Ni other than oxides and halides in our tests, it told rightly whether a magnet has a net moment or is an antiferromagnet in 82 of 96, made strong magnets' net moments 14% too large on average, and gave moments to 13 of 22 that have no magnetic order. Its competing phases and elements may have used any of our builds. Put on one zero, their energies agreed within 0.13 meV per atom in nine of ten, but about one magnetic run in fifty ended in another state."}, "notes": ["The moments are spins alone, and a site's is that within a sphere whose radius is about 0.4 of its atom's shortest bond.", "A label such as Ni1 counts that element's sites, in the structure's order.", "The values with spin–orbit coupling rest on a further run, with no atom moved and the spins started along c. All the others leave it out.", "Moments that are too large can reverse the polarisation's sign, as they do in iron.", "In our tests r²SCAN made most magnetic metals' net moments too large, a few by over half. A weak moment can be several times too large, and even a large one may not be real."], "caution": "Some of these results are doubtful; see the notes after them.", "values": {"magnetic_order": "ferromagnetic", "kind_of_order_is_decided_in_this_method": true, "net_moment_μB_per_formula_unit": 5.87, "magnetisation_T": 0.71, "site_moments_μB": {"Hf": -0.08, "Mn": 3.71, "Ni1": 0.09, "Ni2": 0.67, "Ni3": 0.45}, "spin_polarisation_at_fermi_level_percent": -51, "with_spin_orbit": {"sizes_of_spin_moments_μB": {"Mn": 3.7, "Ni": {"from": 0.08, "to": 0.65}}, "net_spin_moment_μB_per_formula_unit": 5.75}, "without_it_on_the_same_k_points": {"sizes_of_spin_moments_μB": {"Mn": 3.7, "Ni": {"from": 0.08, "to": 0.65}}, "net_spin_moment_μB_per_formula_unit": 5.74}, "list_of_orders": [{"order": "parallel spins", "energy_meV_per_magnetic_atom": 0}, {"order": "spins opposed in none of the Mn–Mn pairs at 3.64 Å and half at 7.23 Å", "energy_meV_per_magnetic_atom": 8.3}, {"order": "spins opposed in none of the Mn–Mn pairs at 3.64 Å and all at 7.23 Å", "energy_meV_per_magnetic_atom": 16.5}, {"order": "spins opposed in half of the Mn–Mn pairs at 3.64 Å and all at 7.23 Å", "energy_meV_per_magnetic_atom": 121}, {"order": "spins opposed in all of the Mn–Mn pairs at 3.64 Å and none at 7.23 Å", "energy_meV_per_magnetic_atom": 124}]}, "structure": {"cell": {"a": 3.638, "c": 7.227}, "sites": [["Hf", "1a", 0, 0, 0], ["Mn", "1b", 0, 0, 0.5], ["Ni", "1c", 0.5, 0.5, 0], ["Ni", "1d", 0.5, 0.5, 0.5], ["Ni", "4i", 0, 0.5, 0.2604]], "relaxed_in": "r²SCAN", "starting_structure": "a guess, made by putting other elements into a known structure and scaling its cell"}, "ground_state": {"method": "r²SCAN", "program": "dft", "energy_above_hull_meV_per_atom": 42}, "notes_on_the_results": {"notes": ["By their coarse meshes of k-points, the list's energies can be several meV off.", "The polarisation is averaged over about 0.1 eV, and is negative since it favours the minority spin.", "This is the lowest state found from eight collinear starts. The list's distances and energies, per magnetic atom, are from rougher runs with fewer k-points, on the structure relaxed from parallel spins. With the full k-points, and relaxed only where that promised a gain, the best other state of short period (spins opposed in none of the pairs at 3.64 Å and all at 7.23 Å) lies 15.1 meV per magnetic atom higher. An order that turns over less often, as with two layers up and two down, or unevenly, as with one spin in four, lies closer to parallel spins, at +7.4 meV per magnetic atom with the full k-points, but isn't counted as the best other state. The list leaves out further states, from +123 up. The atoms that count as magnetic here are all of the Mn and 1/6 of the Ni."]}}